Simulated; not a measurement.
{"step": "CNH* → CN* + H*", "face": "TiN(100)", "method": "r²SCAN+rVV10 single points in two plane-wave PAW programs, our DFT code and VASP 6.6.1 (at 600 eV, mostly on its GW or hard potentials, with real-space projectors and from a rough start in RPBE), on a saddle and the minima on its two sides, as rev-vdW-DF2 made them from a learned potential's path. They share the slab of 96 atoms, the k-mesh and the smearing. Both values are without spin, so that they can be compared. rev-vdW-DF2 found no moment at the saddle, though r²SCAN may have a lower, magnetic state. The minima needn't be the lowest states of the reactants and products, and a star marks what is adsorbed. This tests the programs, and says nothing of the functional's own error.", "bonded": {"before": "no bond to the slab", "top": "N to 1 Ti", "after": "N to 1 Ti; H to 1 N"}, "top_above_the_minimum_before_it_eV": {"our DFT code": -0.004, "VASP": -0.007, "difference": "0.003 eV, of values near zero"}, "top_above_the_minimum_after_it_eV": {"our DFT code": 0.681, "VASP": 0.678, "difference": "0.003 eV, 0.4% of their mean size"}, "run_times": ["r²SCAN+rVV10 single point on a slab in our DFT code, with a search for lower electronic states, 3 runs (99 atoms): 151 to 684 s each on 16 vCPUs (AMD EPYC, Intel Xeon)."]}